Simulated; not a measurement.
{"series": "The wires of RhSi (MnP type) along [010]", "what_changes": "the diameter, and with it the cross-section's shape and any surplus element", "about": "These values are gathered from the members' own records, and the series may have further members that aren't given here. A pair of members is compared in the methods that have both. The methods disagree on it if two put it in opposite orders, each by more than any stated margin, and it's otherwise too close to tell if one is within that margin. Signs are counted likewise. A percentage is null where the mean size is within the margin. Agreement between methods doesn't show that they're right.", "quantities": [{"quantity": "the ballistic conductance per area along [010], in 1/(fΩ m²)", "methods_and_checks": ["Plane-wave DFT in VASP, for perfect, free-standing cuts through the crystal, relaxed in r²SCAN in their shortest repeat, and scaled to each other method's lattice. PBEsol+SOC has spin–orbit coupling. Sizes are nominal. The ballistic conductance counts the open channels at 300 K, and isn't a resistivity. It hasn't been checked against measurements."], "members": [{"member": "0.47 nm, of Rh2Si2", "note": "In r²SCAN, PBEsol, RPBE and PBEsol+SOC the conductance changes by over half within 0.1 eV of the chemical potential, so a small error in the levels would move it much.", "r²SCAN": 0.751, "PBEsol": 0.82, "RPBE": 0.711, "PBEsol+SOC": 0.831}, {"member": "0.58 nm, of Rh3Si3", "r²SCAN": 0.579, "PBEsol": 0.586, "RPBE": 0.566, "PBEsol+SOC": 0.586}, {"member": "0.75 nm, of Rh5Si5", "note": "It has moments in r²SCAN, unlike the bulk in these runs. r²SCAN tends to overestimate a metal's moments, so they may be too large or spurious. The methods differ by over half on the largest moment, which is part of their spread. Its moments gain only 4 meV, on few k-points, and weren't checked on denser ones, which removed some such gains in other wires.", "r²SCAN": 0.476, "PBEsol": 0.664, "RPBE": 0.659, "PBEsol+SOC": 0.655}, {"member": "1.06 nm, of Rh10Si10", "note": "It has moments in r²SCAN, unlike the bulk in these runs. r²SCAN tends to overestimate a metal's moments, so they may be too large or spurious. The methods differ by over half on the largest moment, which is part of their spread. In r²SCAN two starts ended in different states of the spins, and this is the lowest that we found. ", "r²SCAN": 0.438, "PBEsol": 0.462, "RPBE": 0.426, "PBEsol+SOC": 0.469}], "agreement": {"margin": 0.01, "all methods": {"on_each_member's_sign": {"agree": 4, "disagree": 0}, "on_each_pair's_order": {"agree": 5, "disagree": 1}}, "PBEsol against r²SCAN": {"on_each_member's_sign": {"agree": 4, "disagree": 0}, "on_each_pair's_order": {"agree": 5, "disagree": 1}, "mean_difference": 0.072, "mean_absolute_difference_as_percent_of_the_mean_size": 12.8, "mean_absolute_difference_in_changes_between_members_as_percent_of_their_mean_size": 56.4}, "RPBE against r²SCAN": {"on_each_member's_sign": {"agree": 4, "disagree": 0}, "on_each_pair's_order": {"agree": 5, "disagree": 1}, "mean_difference": 0.0295, "mean_absolute_difference_as_percent_of_the_mean_size": 11.1, "mean_absolute_difference_in_changes_between_members_as_percent_of_their_mean_size": 64.3}, "PBEsol+SOC against r²SCAN": {"on_each_member's_sign": {"agree": 4, "disagree": 0}, "on_each_pair's_order": {"agree": 5, "disagree": 1}, "mean_difference": 0.0742, "mean_absolute_difference_as_percent_of_the_mean_size": 13.2, "mean_absolute_difference_in_changes_between_members_as_percent_of_their_mean_size": 54.2}}}, {"quantity": "the excess energy over the bulk and any surplus element, for the nominal surface, in J/m²", "methods_and_checks": ["Plane-wave DFT in VASP, for perfect, free-standing cuts through the crystal, relaxed in r²SCAN in their shortest repeat, and scaled to each other method's lattice. PBEsol+SOC has spin–orbit coupling. Sizes are nominal. The ballistic conductance counts the open channels at 300 K, and isn't a resistivity. It hasn't been checked against measurements."], "members": [{"member": "0.47 nm, of Rh2Si2", "note": "In r²SCAN, PBEsol, RPBE and PBEsol+SOC the conductance changes by over half within 0.1 eV of the chemical potential, so a small error in the levels would move it much.", "r²SCAN": 2.11, "PBEsol": 2.28, "RPBE": 1.67}, {"member": "0.58 nm, of Rh3Si3", "r²SCAN": 2.08, "PBEsol": 2.23, "RPBE": 1.64}, {"member": "0.75 nm, of Rh5Si5", "note": "It has moments in r²SCAN, unlike the bulk in these runs. r²SCAN tends to overestimate a metal's moments, so they may be too large or spurious. The methods differ by over half on the largest moment, which is part of their spread. Its moments gain only 4 meV, on few k-points, and weren't checked on denser ones, which removed some such gains in other wires.", "r²SCAN": 2.35, "PBEsol": 2.5, "RPBE": 1.91}, {"member": "1.06 nm, of Rh10Si10", "note": "It has moments in r²SCAN, unlike the bulk in these runs. r²SCAN tends to overestimate a metal's moments, so they may be too large or spurious. The methods differ by over half on the largest moment, which is part of their spread. In r²SCAN two starts ended in different states of the spins, and this is the lowest that we found. ", "r²SCAN": 2.36, "PBEsol": 2.5, "RPBE": 1.92}], "agreement": {"margin": 0.03, "all methods": {"on_each_member's_sign": {"agree": 4, "disagree": 0}, "on_each_pair's_order": {"agree": 4, "disagree": 0, "too_close_to_tell": 2}}, "PBEsol against r²SCAN": {"on_each_member's_sign": {"agree": 4, "disagree": 0}, "on_each_pair's_order": {"agree": 4, "disagree": 0, "too_close_to_tell": 2}, "mean_difference": 0.152, "mean_absolute_difference_as_percent_of_the_mean_size": 6.9, "mean_absolute_difference_in_changes_between_members_as_percent_of_their_mean_size": 8.3}, "RPBE against r²SCAN": {"on_each_member's_sign": {"agree": 4, "disagree": 0}, "on_each_pair's_order": {"agree": 4, "disagree": 0, "too_close_to_tell": 2}, "mean_difference": -0.44, "mean_absolute_difference_as_percent_of_the_mean_size": 19.8, "mean_absolute_difference_in_changes_between_members_as_percent_of_their_mean_size": 0.0}}}]}